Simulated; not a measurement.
{"material": "I-42d CuPN₂(110) on Fm-3m LiI(110)", "family": "junctions of semiconductors and insulators", "design": {"substrate": "LiI", "film": "CuPN2", "fit": 1}, "method": "One abrupt interface between two stoichiometric slabs in vacuum, at 0 K, with the film strained to the substrate. Each crystal was relaxed beforehand in r²SCAN+rVV10 in VASP. The learned potential PET-MAD ranked its faces and endings, and with D3 chose the arrangement, and but for a ferromagnet set the film's thinning and inner displacements and each slab's far face, which DFT holds as they are. r²SCAN+rVV10 in our DFT code (PAW, 480 eV, dipole correction) relaxed up to 6 Å on each side of the interface, and the same atoms of each slab alone, for up to three pairs of endings. The values are those of the pair with the highest work of separation less what its two cuts cost in the potential. Band edges are those of the unstrained bulk crystals in HSE06, plus any spin–orbit shift from r²SCAN in VASP, lined up by the atoms' potentials in each slab's middle, and followed to the interface along any field there.", "check_against_measurements": {"summary": "The valence offsets were compared with published measurements on 103 pairs, whatever face was measured, and the conduction offsets on 40, many of them derived from measured gaps. They were 0.91 and 0.93 eV off (root mean square). Half of the valence offsets were within 0.38 eV, but 19 missed by over 1 eV, and the worst by 3.9 eV. Sorted afterwards, those with a face that is said to be made neutral by a partly filled plane, or with a warning of a field, did no better than predicting no change, and those with a gap of over 6 eV were about 1.2 eV off. The work and the dipole are unchecked. About a fifth of the library was added after this comparison: most of its magnets, ordered alloys and semimetals, every crystal of over 24 atoms, and those with Pr, Nd or a noble gas.", "properties": {"valence offset": {"bar": "missed, with a mean error in a change of 0.92 eV, against a bar of 0.35 and 1.76 for predicting no change", "least_change_taken_as_resolved": "0.95 eV"}, "conduction offset": {"bar": "missed, with a mean error in a change of 0.70 eV, against a bar of 0.35 and 1.42 for predicting no change", "least_change_taken_as_resolved": "0.95 eV"}}}, "warnings": ["Nothing tests whether the two crystals would react, or whether this interface could be grown. Other faces, endings or oxygen contents can give very different values."], "caution": "Some of these results are doubtful; see the notes after them.", "substrate": {"formula": "LiI", "space_group": "Fm-3m", "lattice_lengths_A": [5.97, 5.97, 5.97], "face": "(110)", "cells_in_the_ending": 1, "outer_planes_before_relaxing": "LiI, LiI at 2.1 Å", "hse06_gap_eV": 4.96, "spin_orbit_coupling_included": true, "bare_ionisation_energy_eV": 6.29, "bare_electron_affinity_eV": 1.33}, "film": {"formula": "CuPN2", "space_group": "I-42d", "lattice_lengths_A": [4.45, 4.45, 7.667], "face": "(110)", "cells_in_the_ending": 1, "outer_planes_before_relaxing": "CuPN, N at 0.5 Å, CuPN at 1.8 Å, N at 2.1 Å", "hse06_gap_eV": 3.29, "spin_orbit_coupling_included": true, "bare_ionisation_energy_eV": 6.69, "bare_electron_affinity_eV": 3.4}, "fit": "4 cells of CuPN₂(110) on 4 of LiI(110), with [3-3-1] along [1-1-1], in 100.8 Å² and 264 atoms; the film is strained by +4.8% and −0.3% in the plane and −1.3% along its normal", "values": {"valence_offset_eV": 0.13, "conduction_offset_eV": -1.55, "work_of_separation_J_per_m2": 0.49, "shortest_distance_across_A": 1.95, "interface_dipole_eV": 0.53, "alignment": "between types I and II, as the two valence edges are nearly level"}, "standard_errors": {}, "definitions": {"valence_offset_eV": "The film's valence edge less the substrate's.", "conduction_offset_eV": "The film's conduction edge less the substrate's.", "work_of_separation_J_per_m2": "The energy to part the interface into two relaxed slabs, with the film still strained.", "shortest_distance_across_A": "The shortest distance between an atom of the substrate and one of the film.", "interface_dipole_eV": "How far joining raises the film's levels against the substrate's, from where a common vacuum level puts them."}, "search": ["the learned potential PET-MAD, with D3's dispersion, relaxed 32 placings, and has a work of separation of 0.48 J/m² for this one", "LiI ends, before relaxing and in one cell of its face, in LiI, LiI at 2.1 Å", "CuPN₂ ends, before relaxing and in one cell of its face, in CuPN, N at 0.5 Å, CuPN at 1.8 Å, N at 2.1 Å"], "other_endings": [], "bonding": "shortest distance across 1.95 Å (N–Li, the film's atom first); contacts within 1.17 times their covalent radii and 0.7 Å of both atoms' shortest: N–Li 4.0 per nm² at 1.95–2.00 Å, N–I 1.0 per nm² at 2.20 Å, P–Li 2.0 per nm² at 2.55–2.63 Å, Cu–I 4.0 per nm² at 2.61–2.76 Å", "structure": {"cell_A": [[8.443, 5.97, 0.0], [-8.443, 5.97, 0.0], [0.0, 0.0, 50.4]], "symbols": "Li I Li I Li I Li I Li I Li I Li I Li I Li I Li I Li I Li I Li I Li I Li I Li I Li I Li I Li I Li I Li I Li I Li I Li I Li I Li I Li I Li I Li I Li I Li I Li I Li I Li I Li I Li I N Cu P N N Cu P N N Cu P N N Cu P N N Cu P N N Cu P N N Cu P N N Cu P N N Cu P N N Cu P N N Cu P N N Cu P N N Cu P N N Cu P N N Cu P N N Cu P N N Cu P N N Cu P N N Cu P N N Cu P N N Cu P N N Cu P N N Cu P N N Cu P N N Cu P N N Cu P N N Cu P N N Cu P N N Cu P N N Cu P N N Cu P N N Cu P N N Cu P N N Cu P N N Cu P N N Cu P N N Cu P N N Cu P N N Cu P N N Cu P N N Cu P N N Cu P N N Cu P N N Cu P N N Cu P N N Cu P N N Cu P N N Cu P N", "substrate_atoms": 72, "positions_from_the_learned_potential_A": [[-4.22, 5.98, 7.28], [-4.21, 8.96, 6.85], [-2.1, 8.96, 8.78], [-2.11, 5.97, 9.06], [-4.22, 5.97, 11.19], [-4.22, 8.95, 11.11], [-2.11, 8.96, 13.19], [-2.11, 5.97, 13.19], [-4.22, 5.97, 15.3], [4.22, 2.99, 15.3], [-2.11, 8.96, 17.41], [-2.11, 5.97, 17.41], [-4.19, 5.92, 19.56], [4.16, 2.98, 19.59], [-2.04, 8.79, 21.3], [-2.12, 5.97, 21.46], [-5.27, 5.51, 24.32], [4.0, 4.01, 24.19], [0.0, 0.01, 7.28], [0.01, 2.99, 6.85], [2.12, 2.99, 8.78], [-6.33, 5.97, 9.06], [0.0, 0.0, 11.19], [-0.0, 2.98, 11.11], [2.11, 2.99, 13.19], [-6.33, 5.97, 13.19], [-0.0, 0.0, 15.3], [-0.0, 2.99, 15.3], [2.11, 2.99, 17.41], [-6.33, 5.97, 17.41], [-8.43, 5.97, 19.52], [0.02, 2.97, 19.41], [1.95, 2.94, 21.47], [-6.44, 5.93, 21.8], [-0.48, 11.56, 23.77], [0.09, 3.1, 23.48], [0.0, 5.98, 7.28], [0.01, 8.96, 6.85], [2.12, 8.96, 8.78], [2.11, 5.97, 9.06], [0.0, 5.97, 11.19], [-0.0, 8.95, 11.11], [2.11, 8.96, 13.19], [2.11, 5.97, 13.19], [-0.0, 5.97, 15.3], [-0.0, 8.96, 15.3], [2.11, 8.96, 17.41], [2.11, 5.97, 17.41], [-0.02, 5.98, 19.57], [0.06, 8.97, 19.47], [2.23, 8.95, 21.6], [2.19, 6.03, 21.68], [0.24, 5.99, 23.87], [-0.51, 8.75, 23.57], [4.22, 5.98, 7.28], [-4.21, 2.99, 6.85], [-2.1, 2.99, 8.78], [6.33, 5.97, 9.06], [4.22, 5.97, 11.19], [4.22, 8.95, 11.11], [-2.11, 2.99, 13.19], [6.33, 5.97, 13.19], [4.22, 5.97, 15.3], [4.22, 8.96, 15.3], [-2.11, 2.99, 17.41], [6.33, 5.97, 17.41], [4.18, 6.03, 19.53], [4.21, 8.96, 19.45], [-1.95, 3.13, 21.55], [6.33, 5.97, 21.48], [5.35, 6.71, 24.02], [-3.96, 3.16, 23.48], [-0.34, 3.52, 43.55], [1.54, 3.5, 43.25], [-1.4, 2.72, 42.75], [-0.92, 7.43, 42.87], [1.09, 5.81, 41.91], [-0.55, 4.52, 41.72], [0.57, 0.86, 41.63], [-2.63, 5.12, 41.37], [-1.55, 7.34, 40.28], [-1.56, 2.37, 40.14], [1.62, 3.1, 40.05], [0.07, 3.71, 39.82], [-2.04, 5.18, 38.78], [0.54, 0.85, 38.48], [-0.49, 4.61, 38.54], [0.55, 5.86, 38.28], [-0.5, 3.63, 37.22], [1.6, 3.09, 37.02], [-1.54, 2.37, 36.96], [-0.98, 7.42, 36.7], [1.12, 5.93, 35.7], [-0.51, 4.58, 35.38], [0.56, 0.88, 35.44], [-2.61, 5.12, 35.18], [-1.56, 7.36, 34.11], [-1.56, 2.35, 33.91], [1.62, 3.12, 33.85], [0.07, 3.69, 33.59], [-2.04, 5.18, 32.59], [0.54, 0.85, 32.27], [-0.49, 4.61, 32.33], [0.55, 5.86, 32.07], [-0.5, 3.63, 31.01], [1.6, 3.11, 30.83], [-1.55, 2.38, 30.76], [-0.99, 7.4, 30.5], [1.14, 5.94, 29.47], [-0.52, 4.64, 29.13], [0.57, 0.88, 29.27], [-2.61, 5.14, 28.99], [-1.57, 7.4, 27.88], [-1.6, 2.28, 27.6], [1.64, 3.05, 27.64], [0.0, 3.55, 27.38], [-1.99, 5.23, 26.41], [2.68, 5.51, 25.96], [-0.37, 4.96, 26.59], [0.72, 5.75, 25.79], [5.99, 5.02, 43.55], [-0.57, 10.97, 43.25], [4.94, 4.21, 42.75], [-3.04, 2.95, 42.87], [-1.02, 1.34, 41.91], [5.78, 6.01, 41.72], [-1.54, 8.32, 41.63], [3.7, 6.61, 41.37], [-3.66, 2.86, 40.28], [4.77, 3.86, 40.14], [-0.49, 10.57, 40.05], [6.4, 5.2, 39.82], [4.29, 6.68, 38.78], [-1.57, 8.31, 38.48], [5.84, 6.1, 38.54], [-1.56, 1.38, 38.28], [5.83, 5.12, 37.22], [-0.51, 10.55, 37.02], [4.79, 3.86, 36.96], [-3.09, 2.94, 36.7], [-0.99, 1.45, 35.7], [5.82, 6.08, 35.38], [-1.55, 8.34, 35.44], [3.72, 6.61, 35.18], [-3.67, 2.88, 34.11], [4.77, 3.84, 33.91], [-0.49, 10.58, 33.85], [6.41, 5.18, 33.59], [4.29, 6.68, 32.59], [-1.57, 8.31, 32.27], [5.84, 6.1, 32.33], [-1.56, 1.38, 32.07], [5.83, 5.12, 31.01], [-0.52, 10.56, 30.85], [4.79, 3.86, 30.75], [-3.09, 2.96, 30.5], [-0.98, 1.48, 29.5], [5.82, 6.09, 29.2], [-1.54, 8.33, 29.24], [3.73, 6.59, 28.98], [-3.65, 2.9, 27.89], [4.76, 3.79, 27.64], [-0.47, 10.59, 27.75], [6.4, 5.1, 27.49], [4.43, 6.69, 26.4], [0.17, 1.5, 25.71], [6.12, 6.45, 26.51], [6.95, 6.52, 25.18], [-4.56, 6.51, 43.55], [-2.68, 6.49, 43.25], [-5.62, 5.71, 42.75], [3.3, 4.44, 42.87], [-3.13, 8.8, 41.91], [-4.77, 7.5, 41.72], [-3.65, 3.85, 41.63], [1.59, 2.13, 41.37], [2.67, 4.35, 40.28], [-5.78, 5.35, 40.14], [-2.6, 6.09, 40.05], [-4.15, 6.69, 39.82], [2.18, 2.2, 38.78], [-3.68, 3.84, 38.48], [-4.71, 7.59, 38.54], [-3.67, 8.85, 38.28], [-4.72, 6.61, 37.22], [-2.62, 6.08, 37.02], [-5.77, 5.36, 36.96], [3.24, 4.44, 36.7], [-3.1, 8.91, 35.7], [-4.74, 7.57, 35.38], [-3.66, 3.86, 35.44], [1.61, 2.13, 35.18], [2.66, 4.37, 34.11], [-5.78, 5.33, 33.91], [-2.6, 6.1, 33.85], [-4.15, 6.67, 33.59], [2.18, 2.2, 32.59], [-3.68, 3.84, 32.27], [-4.71, 7.59, 32.33], [-3.67, 8.85, 32.07], [-4.72, 6.61, 31.01], [-2.63, 6.08, 30.82], [-5.77, 5.36, 30.76], [3.24, 4.44, 30.5], [-3.09, 8.92, 29.48], [-4.75, 7.55, 29.13], [-3.65, 3.88, 29.23], [1.61, 2.14, 29.03], [2.64, 4.35, 27.89], [-5.84, 5.36, 27.69], [-2.65, 6.14, 27.63], [-4.19, 6.69, 27.39], [2.08, 2.13, 26.39], [-1.71, 8.61, 25.97], [-4.82, 7.49, 25.95], [-3.71, 8.79, 25.91], [1.77, 8.0, 43.55], [3.65, 7.98, 43.25], [0.71, 7.2, 42.75], [-7.26, 5.93, 42.87], [-5.24, 4.32, 41.91], [1.56, 9.0, 41.72], [2.68, 5.34, 41.63], [-0.52, 9.6, 41.37], [-7.88, 5.85, 40.28], [0.55, 6.85, 40.14], [3.73, 7.58, 40.05], [2.18, 8.19, 39.82], [0.07, 9.66, 38.78], [2.65, 5.33, 38.48], [1.62, 9.09, 38.54], [-5.78, 4.37, 38.28], [1.61, 8.1, 37.22], [3.71, 7.57, 37.02], [0.57, 6.85, 36.96], [-7.31, 5.93, 36.7], [-5.21, 4.44, 35.7], [1.6, 9.06, 35.38], [2.67, 5.36, 35.44], [-0.5, 9.59, 35.18], [-7.89, 5.86, 34.11], [0.55, 6.82, 33.91], [3.73, 7.6, 33.85], [2.18, 8.17, 33.59], [0.07, 9.66, 32.59], [2.65, 5.33, 32.27], [1.62, 9.09, 32.33], [-5.78, 4.37, 32.07], [1.61, 8.1, 31.01], [3.71, 7.57, 30.8], [0.57, 6.84, 30.75], [-7.31, 5.94, 30.54], [-5.2, 4.45, 29.49], [1.62, 9.08, 29.15], [2.68, 5.33, 29.21], [-0.48, 9.58, 29.08], [-7.9, 5.89, 27.97], [0.52, 6.77, 27.58], [3.79, 7.56, 27.62], [2.2, 8.06, 27.36], [0.16, 9.69, 26.55], [-3.66, 4.02, 26.02], [1.76, 9.49, 26.65], [-5.65, 4.39, 25.9]], "relaxed_positions_A": [[-4.22, 5.98, 7.28], [-4.21, 8.96, 6.85], [-2.1, 8.96, 8.78], [-2.11, 5.97, 9.06], [-4.22, 5.97, 11.19], [-4.22, 8.95, 11.11], [-2.11, 8.96, 13.19], [-2.11, 5.97, 13.19], [-4.22, 5.97, 15.3], [4.22, 2.99, 15.3], [-2.11, 8.96, 17.41], [-2.11, 5.97, 17.41], [-4.18, 5.92, 19.56], [4.16, 2.97, 19.6], [-2.04, 8.8, 21.33], [-2.14, 5.97, 21.52], [-5.28, 5.55, 24.36], [4.0, 3.99, 24.23], [0.0, 0.01, 7.28], [0.01, 2.99, 6.85], [2.12, 2.99, 8.78], [-6.33, 5.97, 9.06], [0.0, 0.0, 11.19], [-0.0, 2.98, 11.11], [2.11, 2.99, 13.19], [-6.33, 5.97, 13.19], [0.0, 0.0, 15.3], [0.0, 2.99, 15.3], [2.11, 2.99, 17.41], [-6.33, 5.97, 17.41], [-8.43, 5.97, 19.52], [0.01, 2.98, 19.44], [1.94, 2.97, 21.52], [-6.45, 5.96, 21.84], [-0.48, 11.57, 23.75], [0.04, 3.12, 23.56], [0.0, 5.98, 7.28], [0.01, 8.96, 6.85], [2.12, 8.96, 8.78], [2.11, 5.97, 9.06], [0.0, 5.97, 11.19], [-0.0, 8.95, 11.11], [2.11, 8.96, 13.19], [2.11, 5.97, 13.19], [0.0, 5.97, 15.3], [0.0, 8.96, 15.3], [2.11, 8.96, 17.41], [2.11, 5.97, 17.41], [-0.03, 5.98, 19.6], [0.05, 8.97, 19.47], [2.16, 8.94, 21.61], [2.15, 6.0, 21.67], [0.25, 6.04, 23.84], [-0.48, 8.77, 23.6], [4.22, 5.98, 7.28], [-4.21, 2.99, 6.85], [-2.1, 2.99, 8.78], [6.33, 5.97, 9.06], [4.22, 5.97, 11.19], [4.22, 8.95, 11.11], [-2.11, 2.99, 13.19], [6.33, 5.97, 13.19], [4.22, 5.97, 15.3], [4.22, 8.96, 15.3], [-2.11, 2.99, 17.41], [6.33, 5.97, 17.41], [4.17, 6.01, 19.51], [4.2, 8.96, 19.46], [-2.0, 3.1, 21.54], [6.32, 5.97, 21.48], [5.32, 6.68, 24.04], [-4.02, 3.09, 23.47], [-0.34, 3.53, 43.59], [1.54, 3.51, 43.29], [-1.4, 2.73, 42.79], [-0.92, 7.44, 42.91], [1.09, 5.82, 41.95], [-0.55, 4.53, 41.76], [0.57, 0.87, 41.67], [-2.63, 5.13, 41.41], [-1.55, 7.35, 40.32], [-1.56, 2.38, 40.18], [1.62, 3.11, 40.09], [0.07, 3.72, 39.86], [-2.04, 5.19, 38.82], [0.54, 0.86, 38.52], [-0.49, 4.62, 38.58], [0.55, 5.87, 38.32], [-0.5, 3.64, 37.26], [1.6, 3.1, 37.06], [-1.54, 2.38, 37.0], [-0.98, 7.43, 36.74], [1.13, 5.94, 35.74], [-0.51, 4.59, 35.42], [0.56, 0.89, 35.48], [-2.61, 5.12, 35.22], [-1.56, 7.37, 34.15], [-1.56, 2.35, 33.95], [1.62, 3.13, 33.9], [0.07, 3.7, 33.63], [-2.04, 5.19, 32.63], [0.54, 0.86, 32.31], [-0.49, 4.62, 32.37], [0.55, 5.87, 32.11], [-0.5, 3.64, 31.05], [1.6, 3.1, 30.86], [-1.54, 2.38, 30.8], [-0.98, 7.42, 30.54], [1.13, 5.96, 29.5], [-0.52, 4.65, 29.18], [0.57, 0.89, 29.3], [-2.62, 5.13, 29.01], [-1.57, 7.39, 27.92], [-1.61, 2.29, 27.62], [1.64, 3.05, 27.67], [0.02, 3.56, 27.39], [-1.99, 5.23, 26.43], [2.69, 5.47, 25.93], [-0.37, 4.98, 26.6], [0.72, 5.74, 25.76], [5.99, 5.02, 43.59], [-0.57, 10.98, 43.29], [4.94, 4.22, 42.79], [-3.03, 2.96, 42.91], [-1.02, 1.34, 41.95], [5.78, 6.02, 41.76], [-1.54, 8.33, 41.67], [3.7, 6.62, 41.41], [-3.66, 2.87, 40.32], [4.77, 3.87, 40.18], [-0.49, 10.58, 40.09], [6.4, 5.21, 39.86], [4.29, 6.69, 38.82], [-1.57, 8.32, 38.52], [5.84, 6.11, 38.58], [-1.56, 1.39, 38.32], [5.83, 5.13, 37.26], [-0.51, 10.56, 37.06], [4.79, 3.87, 37.0], [-3.09, 2.95, 36.74], [-0.99, 1.46, 35.74], [5.82, 6.09, 35.42], [-1.55, 8.35, 35.48], [3.72, 6.62, 35.22], [-3.67, 2.89, 34.15], [4.77, 3.85, 33.95], [-0.49, 10.59, 33.9], [6.41, 5.19, 33.63], [4.29, 6.68, 32.63], [-1.57, 8.32, 32.31], [5.84, 6.11, 32.37], [-1.56, 1.39, 32.11], [5.83, 5.13, 31.05], [-0.53, 10.56, 30.89], [4.79, 3.87, 30.79], [-3.08, 2.97, 30.54], [-0.97, 1.49, 29.54], [5.82, 6.13, 29.24], [-1.54, 8.34, 29.27], [3.73, 6.59, 29.0], [-3.65, 2.88, 27.93], [4.79, 3.72, 27.67], [-0.46, 10.59, 27.77], [6.42, 5.11, 27.51], [4.44, 6.68, 26.43], [0.11, 1.49, 25.75], [6.11, 6.44, 26.54], [6.95, 6.51, 25.2], [-4.56, 6.52, 43.59], [-2.68, 6.5, 43.29], [-5.62, 5.72, 42.79], [3.3, 4.45, 42.91], [-3.13, 8.81, 41.95], [-4.77, 7.51, 41.76], [-3.65, 3.86, 41.67], [1.59, 2.14, 41.41], [2.67, 4.36, 40.32], [-5.78, 5.36, 40.18], [-2.6, 6.1, 40.09], [-4.15, 6.7, 39.86], [2.18, 2.21, 38.82], [-3.68, 3.85, 38.52], [-4.71, 7.6, 38.58], [-3.67, 8.86, 38.32], [-4.72, 6.62, 37.26], [-2.62, 6.09, 37.06], [-5.77, 5.37, 37.0], [3.24, 4.44, 36.74], [-3.1, 8.92, 35.74], [-4.73, 7.58, 35.42], [-3.66, 3.87, 35.48], [1.61, 2.14, 35.22], [2.67, 4.38, 34.15], [-5.78, 5.34, 33.95], [-2.6, 6.11, 33.9], [-4.15, 6.68, 33.63], [2.18, 2.21, 32.63], [-3.68, 3.85, 32.31], [-4.71, 7.6, 32.37], [-3.67, 8.86, 32.11], [-4.72, 6.62, 31.05], [-2.64, 6.08, 30.85], [-5.76, 5.37, 30.8], [3.25, 4.46, 30.53], [-3.08, 8.95, 29.52], [-4.72, 7.57, 29.17], [-3.65, 3.87, 29.26], [1.61, 2.15, 29.05], [2.63, 4.36, 27.92], [-5.77, 5.33, 27.69], [-2.64, 6.14, 27.66], [-4.18, 6.69, 27.41], [2.07, 2.14, 26.41], [-1.7, 8.58, 26.06], [-4.83, 7.48, 25.97], [-3.7, 8.78, 25.92], [1.77, 8.01, 43.59], [3.65, 7.99, 43.29], [0.72, 7.21, 42.79], [-7.26, 5.94, 42.91], [-5.24, 4.33, 41.95], [1.56, 9.0, 41.76], [2.69, 5.35, 41.67], [-0.52, 9.6, 41.41], [-7.88, 5.86, 40.32], [0.55, 6.86, 40.18], [3.73, 7.59, 40.09], [2.18, 8.2, 39.86], [0.07, 9.67, 38.82], [2.65, 5.34, 38.52], [1.62, 9.1, 38.58], [-5.78, 4.38, 38.32], [1.61, 8.11, 37.26], [3.72, 7.58, 37.06], [0.57, 6.86, 37.0], [-7.31, 5.94, 36.74], [-5.21, 4.45, 35.74], [1.6, 9.07, 35.42], [2.68, 5.36, 35.48], [-0.5, 9.6, 35.22], [-7.89, 5.87, 34.15], [0.55, 6.83, 33.95], [3.73, 7.6, 33.9], [2.19, 8.18, 33.63], [0.07, 9.67, 32.63], [2.65, 5.34, 32.31], [1.62, 9.1, 32.37], [-5.78, 4.38, 32.11], [1.61, 8.11, 31.05], [3.71, 7.56, 30.84], [0.57, 6.85, 30.79], [-7.3, 5.96, 30.57], [-5.2, 4.46, 29.52], [1.63, 9.11, 29.2], [2.68, 5.33, 29.24], [-0.47, 9.58, 29.1], [-7.9, 5.89, 28.01], [0.59, 6.75, 27.55], [3.79, 7.56, 27.65], [2.21, 8.06, 27.36], [0.16, 9.68, 26.56], [-3.6, 4.05, 25.93], [1.77, 9.5, 26.66], [-5.63, 4.38, 25.88]], "largest_force_eV_per_A": 0.029}, "notes_on_the_results": {"known_limit": "The crystals have begun to react or mix, which the values include, where atoms have lost at least half of their shortest bonds to their own crystal and are bonded to the other: 1 Li of LiI (from I to N) and 1 I of LiI (from Li to N). Our DFT code often warns that a k-mesh, which is shifted off Γ, lacks the crystal's symmetry. For 107 bulk crystals with that warning, the HSE06 gaps were within 0.1 eV of VASP's. Its effect on the slabs is untested.", "warnings": ["The interface has rearranged, moving an atom of Li in LiI by 1.3 Å. The work includes that, and another search could end elsewhere."]}, "run_times": ["structure search with the learned potential PET-MAD and D3 (264 atoms): 640 s on 16 vCPUs (AMD EPYC).", "r²SCAN+rVV10 potentials and edges of a bulk crystal in our DFT code, 2 runs (2 to 8 atoms): 4 to 6 s each on 16 vCPUs (AMD EPYC).", "HSE06 band edges of a bulk crystal in our DFT code, 2 runs (2 to 8 atoms): 6 to 8 s each on 16 vCPUs (AMD EPYC).", "r²SCAN+rVV10 relaxation of a slab in our DFT code, 3 runs (72 to 264 atoms): 25 to 663 s each on 16 vCPUs (AMD EPYC).", "r²SCAN+rVV10 single point of a slab in our DFT code, 3 runs (72 to 264 atoms): 29 to 192 s each on 16 vCPUs (AMD EPYC)."]}